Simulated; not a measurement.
{"material": "Fd-3m Ge(111) on Pnma Sr₂Si(100)", "family": "junctions of semiconductors and insulators", "design": {"substrate": "Sr2Si", "film": "Ge", "fit": 1}, "method": "One abrupt interface between two stoichiometric slabs in vacuum, at 0 K, with the film strained to the substrate. Indices are on the axes of each space group's standard setting. Each crystal was relaxed beforehand in r²SCAN+rVV10 in VASP. The learned potential PET-MAD ranked its faces and endings, and with D3 chose the arrangement, and but for magnetic metals and some other magnets set the film's thinning and inner displacements and each slab's far face, which DFT holds as they are. r²SCAN+rVV10 in our DFT code (PAW, 480 eV, dipole correction) relaxed up to 6 Å on each side of the interface, and the same atoms of each slab alone, for up to three pairs of endings. The values are those of the pair with the highest work of separation less the cost of its two cuts, which is the potential's less what the bare slabs gain in DFT. Band edges are those of the unstrained bulk crystals in HSE06, plus any spin–orbit shift from r²SCAN in VASP, lined up by the atoms' potentials in each slab's middle, and followed to the interface along any field there.", "check_against_measurements": {"summary": "The valence offsets were compared with published measurements on 103 pairs, whatever face was measured, and the conduction offsets on 40, many of them derived from measured gaps. They were 0.91 and 0.93 eV off (root mean square). Half of the valence offsets were within 0.38 eV, but 19 missed by over 1 eV, and the worst by 3.9 eV. Sorted afterwards, those with a face that is said to be made neutral by a partly filled plane, or with a warning of a field, did no better than predicting no change, and those with a gap of over 6 eV were about 1.2 eV off. The work and the dipole are unchecked. About a fifth of the library was added after this comparison: most of its magnets, ordered alloys and semimetals, every crystal of over 24 atoms, and those with Pr, Nd or a noble gas.", "properties": {"valence offset": {"bar": "missed, with a mean error in a change of 0.92 eV, against a bar of 0.35 and 1.76 for predicting no change", "least_change_taken_as_resolved": "0.95 eV"}, "conduction offset": {"bar": "missed, with a mean error in a change of 0.70 eV, against a bar of 0.35 and 1.42 for predicting no change", "least_change_taken_as_resolved": "0.95 eV"}}}, "known_limit": "Our DFT code often warns that a k-mesh, which is shifted off Γ, lacks the crystal's symmetry. For 107 bulk crystals with that warning, the HSE06 gaps were within 0.1 eV of VASP's. Its effect on the slabs is untested.", "warnings": ["Nothing tests how far the two crystals would react in time, or whether this interface could be grown. Other faces, endings or oxygen contents can give very different values."], "caution": "Some of these results are doubtful; see the notes after them.", "substrate": {"formula": "Sr2Si", "space_group": "Pnma", "lattice_lengths_A": [8.091, 5.12, 9.56], "face": "(100)", "cells_in_the_ending": 1, "outer_planes_before_relaxing": "Sr, Sr at 1.1 Å, Si₂ at 1.9 Å, Sr at 2.7 Å", "on_the_relaxed_bare_face": "each element's outermost atom lies at a depth of 0.0 Å for Sr and 1.2 Å for Si", "hse06_gap_eV": 0.79, "r2scan_rvv10_gap_without_spin_orbit_coupling_eV": 0.59, "spin_orbit_coupling_included": true, "bare_ionisation_energy_eV": 2.44, "bare_electron_affinity_eV": 1.65}, "film": {"formula": "Ge", "space_group": "Fd-3m", "lattice_lengths_A": [5.658, 5.658, 5.658], "face": "(111)", "cells_in_the_ending": 1, "outer_planes_before_relaxing": "Ge, Ge at 0.8 Å", "note": "The lattice lengths are the unstrained crystal's, and the bare levels the strained film's.", "hse06_gap_eV": 0.67, "r2scan_rvv10_gap_without_spin_orbit_coupling_eV": 0.44, "spin_orbit_coupling_included": true, "bare_ionisation_energy_eV": 4.7, "bare_electron_affinity_eV": 4.03}, "fit": "7 cells of Ge(111) on 2 of Sr₂Si(100), with [12-3] along [010], in 97.9 Å² and 177 atoms; the film is strained by +4.3% and −3.2% in the plane and −0.1% along its normal", "values": {"valence_offset_eV": 0.61, "conduction_offset_eV": 0.48, "work_of_separation_J_per_m2": 1.68, "shortest_distance_across_A": 2.7, "interface_dipole_eV": 2.87, "alignment": "staggered (type II), with the lower conduction edge in Sr₂Si and the higher valence edge in Ge"}, "standard_errors": {}, "definitions": {"valence_offset_eV": "The film's valence edge less the substrate's.", "conduction_offset_eV": "The film's conduction edge less the substrate's.", "work_of_separation_J_per_m2": "The energy to part the interface into two relaxed slabs, with the film still strained.", "shortest_distance_across_A": "The shortest distance between an atom of the substrate and one of the film.", "interface_dipole_eV": "How far joining raises the film's levels against the substrate's, from where a common vacuum level puts them."}, "search": ["the learned potential PET-MAD, with D3's dispersion, relaxed 32 placings, and has a work of separation of 1.61 J/m² for this one", "Sr₂Si ends, before relaxing and in one cell of its face, in Sr, Sr at 1.1 Å, Si₂ at 1.9 Å, Sr at 2.7 Å", "Ge ends, before relaxing and in one cell of its face, in Ge, Ge at 0.8 Å", "the far face of Ge, away from the interface, is capped with hydrogen, which the count of atoms includes"], "other_endings": [], "bonding": "shortest distance across 2.70 Å (Ge–Si, the film's atom first); contacts within 1.17 times their covalent radii and 0.7 Å of both atoms' shortest: Ge–Si 1.0 per nm² at 2.70 Å, Ge–Sr 21.5 per nm² at 2.91–3.67 Å", "structure": {"cell_A": [[-10.241, 0.0, 0.0], [-5.12, -9.56, 0.0], [0.0, 0.0, 61.44]], "symbols": "Sr Sr Si Si Sr Sr Sr Sr Si Si Sr Sr Sr Sr Si Si Sr Sr Sr Sr Si Si Sr Sr Sr Sr Si Si Sr Sr Sr Sr Si Si Sr Sr Sr Sr Si Si Sr Sr Sr Sr Si Si Sr Sr Sr Sr Si Si Sr Sr Sr Sr Si Si Sr Sr Sr Sr Si Si Sr Sr Sr Sr Si Si Sr Sr Ge Ge Ge Ge Ge Ge Ge Ge Ge Ge Ge Ge Ge Ge H Ge Ge Ge Ge Ge Ge Ge Ge Ge Ge Ge Ge Ge Ge H Ge Ge Ge Ge Ge Ge Ge Ge Ge Ge Ge Ge Ge Ge H Ge Ge Ge Ge Ge Ge Ge Ge Ge Ge Ge Ge Ge Ge H Ge Ge Ge Ge Ge Ge Ge Ge Ge Ge Ge Ge Ge Ge H Ge Ge Ge Ge Ge Ge Ge Ge Ge Ge Ge Ge Ge Ge H Ge Ge Ge Ge Ge Ge Ge Ge Ge Ge Ge Ge Ge Ge H", "substrate_atoms": 72, "positions_from_the_learned_potential_A": [[-8.96, -1.88, 6.98], [-8.96, -5.81, 7.47], [-6.4, -3.73, 8.24], [-8.96, -8.61, 8.66], [-6.4, -0.6, 9.32], [-6.39, -6.46, 10.3], [-8.95, -3.12, 10.64], [-8.96, -8.83, 11.81], [-6.4, -0.98, 12.52], [-8.96, -5.76, 12.58], [-6.4, -4.04, 13.34], [-6.4, -7.88, 14.42], [-8.96, -1.68, 14.73], [-8.96, -5.52, 15.8], [-6.4, -3.8, 16.57], [-8.96, -8.58, 16.62], [-6.4, -0.74, 17.39], [-6.4, -6.46, 18.46], [-8.96, -3.1, 18.77], [-8.96, -8.82, 19.85], [-6.4, -0.98, 20.61], [-8.96, -5.76, 20.67], [-6.4, -4.04, 21.43], [-6.4, -7.88, 22.51], [-8.96, -1.68, 22.82], [-8.96, -5.52, 23.89], [-6.4, -3.8, 24.66], [-8.96, -8.58, 24.71], [-6.38, -0.7, 25.32], [-6.31, -6.74, 26.42], [-7.98, -3.51, 27.47], [-8.86, -9.27, 29.84], [-6.25, -0.78, 28.3], [-8.91, -6.11, 29.72], [-6.77, -2.15, 30.86], [-5.8, -6.14, 30.46], [-3.84, -1.88, 6.98], [-3.84, -5.81, 7.47], [-11.52, -3.73, 8.24], [-14.08, -8.61, 8.66], [-1.28, -0.6, 9.32], [-11.52, -6.46, 10.3], [-3.83, -3.12, 10.64], [-14.08, -8.83, 11.81], [-1.28, -0.98, 12.52], [-3.84, -5.76, 12.58], [-11.52, -4.04, 13.34], [-11.52, -7.88, 14.42], [-3.84, -1.68, 14.73], [-3.84, -5.52, 15.8], [-11.52, -3.8, 16.57], [-14.08, -8.58, 16.62], [-1.28, -0.74, 17.39], [-11.52, -6.46, 18.46], [-3.84, -3.1, 18.77], [-14.08, -8.82, 19.85], [-1.28, -0.98, 20.61], [-3.84, -5.76, 20.67], [-11.52, -4.04, 21.43], [-11.52, -7.88, 22.51], [-3.84, -1.68, 22.82], [-3.84, -5.52, 23.89], [-11.52, -3.8, 24.66], [-14.08, -8.58, 24.71], [-1.32, -0.77, 25.34], [-11.21, -6.7, 26.86], [-4.02, -3.22, 27.06], [-14.2, -9.27, 27.97], [-11.02, -3.38, 26.89], [-3.77, -6.1, 28.17], [-11.21, -3.68, 30.01], [-12.19, -7.47, 30.48], [-10.78, -7.33, 52.92], [-6.34, -0.02, 52.15], [-6.33, -0.02, 49.71], [-12.87, -7.73, 48.89], [-12.85, -7.72, 46.44], [-10.61, -7.24, 45.63], [-10.65, -7.27, 43.18], [-11.34, -9.52, 42.37], [-11.39, -9.54, 39.92], [-12.81, -7.7, 39.11], [-12.77, -7.7, 36.66], [-10.52, -7.19, 35.89], [-10.54, -7.13, 33.46], [-11.09, -9.42, 32.6], [-10.8, -7.34, 54.46], [-4.93, -1.87, 52.92], [-5.61, -4.12, 52.15], [-5.6, -4.12, 49.71], [-7.02, -2.27, 48.89], [-7.0, -2.26, 46.44], [-4.76, -1.78, 45.63], [-4.8, -1.8, 43.18], [-5.49, -4.06, 42.37], [-5.53, -4.08, 39.92], [-6.96, -2.24, 39.11], [-6.94, -2.25, 36.65], [-4.68, -1.74, 35.89], [-4.57, -1.73, 33.47], [-5.25, -4.0, 32.59], [-4.95, -1.88, 54.46], [-7.12, -8.7, 52.92], [-2.68, -1.39, 52.15], [-2.68, -1.38, 49.71], [-9.21, -9.1, 48.89], [-9.19, -9.09, 46.44], [-6.96, -8.61, 45.63], [-7.0, -8.63, 43.18], [-2.57, -1.33, 42.37], [-2.61, -1.35, 39.92], [-9.15, -9.06, 39.11], [-9.1, -9.05, 36.65], [-6.91, -8.56, 35.68], [-6.89, -8.58, 33.15], [-2.43, -1.34, 32.31], [-7.15, -8.7, 54.46], [-11.51, -3.23, 52.92], [-12.19, -5.48, 52.15], [-12.19, -5.48, 49.71], [-3.36, -3.63, 48.89], [-3.34, -3.62, 46.44], [-11.34, -3.15, 45.63], [-11.39, -3.17, 43.18], [-12.08, -5.42, 42.37], [-12.12, -5.45, 39.92], [-3.3, -3.6, 39.11], [-3.29, -3.61, 36.67], [-11.29, -3.08, 35.91], [-11.31, -3.07, 33.49], [-11.99, -5.29, 32.59], [-11.54, -3.24, 54.46], [-8.58, -0.5, 52.92], [-9.27, -2.75, 52.15], [-9.26, -2.75, 49.71], [-10.68, -0.9, 48.89], [-10.65, -0.89, 46.44], [-8.42, -0.42, 45.63], [-8.46, -0.44, 43.18], [-9.15, -2.69, 42.37], [-9.19, -2.71, 39.92], [-10.61, -0.87, 39.11], [-10.61, -0.81, 36.64], [-8.34, -0.39, 35.85], [-8.31, -0.41, 33.4], [-9.19, -2.62, 32.43], [-8.61, -0.51, 54.46], [-7.85, -4.6, 52.92], [-8.54, -6.85, 52.15], [-8.53, -6.85, 49.71], [-9.94, -5.0, 48.89], [-9.92, -4.99, 46.44], [-7.69, -4.51, 45.63], [-7.73, -4.53, 43.18], [-8.42, -6.79, 42.37], [-8.46, -6.81, 39.92], [-9.88, -4.97, 39.11], [-9.85, -4.93, 36.67], [-7.63, -4.49, 35.78], [-7.63, -4.42, 33.31], [-8.44, -6.61, 32.27], [-7.88, -4.61, 54.46], [-4.2, -5.96, 52.92], [-4.88, -8.21, 52.15], [-4.87, -8.21, 49.71], [-6.29, -6.36, 48.89], [-6.27, -6.36, 46.44], [-4.03, -5.88, 45.63], [-4.07, -5.9, 43.18], [-4.76, -8.15, 42.37], [-4.8, -8.18, 39.92], [-6.22, -6.33, 39.11], [-6.23, -6.34, 36.64], [-3.98, -5.87, 35.89], [-3.94, -5.91, 33.47], [-4.56, -8.19, 32.38], [-4.22, -5.97, 54.46]], "relaxed_positions_A": [[-8.96, -1.88, 6.98], [-8.96, -5.81, 7.47], [-6.4, -3.73, 8.24], [-8.96, -8.61, 8.66], [-6.4, -0.6, 9.32], [-6.39, -6.46, 10.3], [-8.95, -3.12, 10.64], [-8.96, -8.83, 11.81], [-6.4, -0.98, 12.52], [-8.96, -5.76, 12.58], [-6.4, -4.04, 13.34], [-6.4, -7.88, 14.42], [-8.96, -1.68, 14.73], [-8.96, -5.52, 15.8], [-6.4, -3.8, 16.57], [-8.96, -8.58, 16.62], [-6.4, -0.74, 17.39], [-6.4, -6.46, 18.46], [-8.96, -3.1, 18.77], [-8.96, -8.82, 19.85], [-6.4, -0.98, 20.61], [-8.96, -5.76, 20.67], [-6.4, -4.04, 21.43], [-6.4, -7.88, 22.51], [-8.96, -1.68, 22.82], [-8.96, -5.52, 23.89], [-6.4, -3.8, 24.66], [-8.96, -8.58, 24.71], [-6.44, -0.7, 25.25], [-6.35, -6.56, 26.46], [-8.52, -3.31, 27.3], [-8.69, -9.24, 30.04], [-6.24, -0.56, 28.28], [-8.65, -6.06, 29.57], [-6.71, -2.1, 30.78], [-5.48, -5.9, 30.32], [-3.84, -1.88, 6.98], [-3.84, -5.81, 7.47], [-11.52, -3.73, 8.24], [-14.08, -8.61, 8.66], [-1.28, -0.6, 9.32], [-11.52, -6.46, 10.3], [-3.83, -3.12, 10.64], [-14.08, -8.83, 11.81], [-1.28, -0.98, 12.52], [-3.84, -5.76, 12.58], [-11.52, -4.04, 13.34], [-11.52, -7.88, 14.42], [-3.84, -1.68, 14.73], [-3.84, -5.52, 15.8], [-11.52, -3.8, 16.57], [-14.08, -8.58, 16.62], [-1.28, -0.74, 17.39], [-11.52, -6.46, 18.46], [-3.84, -3.1, 18.77], [-14.08, -8.82, 19.85], [-1.28, -0.98, 20.61], [-3.84, -5.76, 20.67], [-11.52, -4.04, 21.43], [-11.52, -7.88, 22.51], [-3.84, -1.68, 22.82], [-3.84, -5.52, 23.89], [-11.52, -3.8, 24.66], [-14.08, -8.58, 24.71], [-1.31, -0.83, 25.57], [-10.61, -7.17, 27.07], [-4.34, -2.89, 27.06], [-14.04, -8.78, 27.96], [-11.65, -4.16, 27.0], [-3.14, -5.59, 28.04], [-11.28, -3.56, 30.09], [-11.95, -7.41, 30.53], [-10.69, -7.29, 52.85], [-6.26, 0.02, 52.08], [-6.25, 0.03, 49.63], [-12.79, -7.69, 48.82], [-12.76, -7.68, 46.37], [-10.53, -7.2, 45.56], [-10.57, -7.22, 43.11], [-11.26, -9.48, 42.3], [-11.3, -9.5, 39.84], [-12.72, -7.66, 39.03], [-12.69, -7.67, 36.57], [-10.43, -7.16, 35.83], [-10.36, -7.09, 33.39], [-10.96, -9.4, 32.59], [-10.72, -7.29, 54.39], [-4.84, -1.82, 52.85], [-5.53, -4.07, 52.08], [-5.52, -4.07, 49.63], [-6.93, -2.22, 48.82], [-6.91, -2.21, 46.37], [-4.68, -1.74, 45.56], [-4.72, -1.76, 43.11], [-5.41, -4.01, 42.3], [-5.45, -4.04, 39.84], [-6.87, -2.19, 39.03], [-6.86, -2.2, 36.56], [-4.6, -1.71, 35.85], [-4.45, -1.7, 33.43], [-5.13, -3.93, 32.53], [-4.87, -1.83, 54.39], [-7.04, -8.65, 52.85], [-2.6, -1.34, 52.08], [-2.59, -1.34, 49.63], [-9.13, -9.05, 48.82], [-9.11, -9.04, 46.37], [-6.87, -8.57, 45.56], [-6.91, -8.59, 43.11], [-2.48, -1.28, 42.3], [-2.52, -1.3, 39.84], [-9.07, -9.02, 39.03], [-9.01, -9.01, 36.58], [-6.82, -8.52, 35.62], [-6.76, -8.55, 33.07], [-2.29, -1.35, 32.31], [-7.06, -8.66, 54.39], [-11.43, -3.19, 52.85], [-12.11, -5.44, 52.08], [-12.1, -5.44, 49.63], [-3.28, -3.59, 48.82], [-3.26, -3.58, 46.37], [-11.26, -3.1, 45.56], [-11.3, -3.13, 43.11], [-11.99, -5.38, 42.3], [-12.03, -5.4, 39.84], [-3.21, -3.56, 39.03], [-3.21, -3.58, 36.6], [-11.2, -3.05, 35.89], [-11.19, -3.05, 33.48], [-11.87, -5.26, 32.6], [-11.45, -3.2, 54.39], [-8.5, -0.46, 52.85], [-9.18, -2.71, 52.08], [-9.18, -2.71, 49.63], [-10.59, -0.86, 48.82], [-10.57, -0.85, 46.37], [-8.33, -0.37, 45.56], [-8.38, -0.39, 43.11], [-9.07, -2.65, 42.3], [-9.11, -2.67, 39.84], [-10.53, -0.83, 39.03], [-10.52, -0.77, 36.56], [-8.26, -0.35, 35.74], [-8.21, -0.36, 33.28], [-9.08, -2.61, 32.39], [-8.53, -0.47, 54.39], [-7.77, -4.56, 52.85], [-8.45, -6.8, 52.08], [-8.44, -6.8, 49.63], [-9.86, -4.95, 48.82], [-9.84, -4.95, 46.37], [-7.6, -4.47, 45.56], [-7.64, -4.49, 43.11], [-8.33, -6.74, 42.3], [-8.38, -6.77, 39.84], [-9.8, -4.92, 39.03], [-9.75, -4.9, 36.6], [-7.53, -4.45, 35.72], [-7.49, -4.37, 33.25], [-8.24, -6.56, 32.18], [-7.79, -4.56, 54.39], [-4.11, -5.92, 52.85], [-4.79, -8.17, 52.08], [-4.79, -8.17, 49.63], [-6.2, -6.32, 48.82], [-6.18, -6.31, 46.37], [-3.95, -5.83, 45.56], [-3.99, -5.86, 43.11], [-4.68, -8.11, 42.3], [-4.72, -8.13, 39.84], [-6.14, -6.29, 39.03], [-6.15, -6.3, 36.57], [-3.9, -5.84, 35.81], [-3.85, -5.88, 33.37], [-4.45, -8.14, 32.23], [-4.14, -5.93, 54.39]], "largest_force_eV_per_A": 0.029}, "notes_on_the_results": {"warnings": ["Alone, the slab of Ge has states deep in its gap, as a face that isn't fully reconstructed does. Its bare levels, the dipole and the work may therefore be far from a real surface's, and so may the line-up where the crystals hardly bond.", "The joined cell has next to no gap in r²SCAN, so the offsets depend on how the states there are filled.", "The joined cell has rearranged, moving an atom of Si in Sr₂Si by 3.6 Å, and another search could end elsewhere.", "The crystals have begun to react or mix, and the values include that. These atoms have lost at least half of their shortest bonds to their own crystal, and are bonded to the other: 2 Sr of Sr₂Si (from Si to Ge)."]}, "run_times": ["structure search with the learned potential PET-MAD and D3 (177 atoms): 351 s on 16 vCPUs (AMD EPYC).", "r²SCAN+rVV10 potentials and edges of a bulk crystal in our DFT code, 2 runs (2 to 12 atoms): 3 to 6 s each on 16 vCPUs (AMD EPYC).", "HSE06 band edges of a bulk crystal in our DFT code, 2 runs (2 to 12 atoms): 4 to 10 s each on 16 vCPUs (AMD EPYC).", "r²SCAN+rVV10 relaxation of a slab in our DFT code, 3 runs (72 to 177 atoms): 160 to 1,490 s each on 16 vCPUs (Intel Xeon).", "r²SCAN+rVV10 single point of a slab in our DFT code (177 atoms): 213 s on 60 vCPUs (Intel Xeon).", "r²SCAN+rVV10 single point of a slab in our DFT code, 2 runs (72 to 105 atoms): 111 to 289 s each on 16 vCPUs (Intel Xeon)."]}